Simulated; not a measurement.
{"material": "P-3m1 SnSe₂(0001) on I4₁/amd ZrSiO₄(100)", "family": "junctions of semiconductors and insulators", "design": {"substrate": "ZrSiO4", "film": "SnSe2", "fit": 1}, "method": "One abrupt interface between two stoichiometric slabs in vacuum, at 0 K, with the film strained to the substrate. Indices are on the axes of each space group's standard setting. Each crystal was relaxed beforehand in r²SCAN+rVV10 in VASP. The learned potential PET-MAD ranked its faces and endings, and with D3 chose the arrangement, and but for magnetic metals and some other magnets set the film's thinning and inner displacements and each slab's far face, which DFT holds as they are. r²SCAN+rVV10 in our DFT code (PAW, 480 eV, dipole correction) relaxed up to 6 Å on each side of the interface, and the same atoms of each slab alone, for up to three pairs of endings. The values are those of the pair with the highest work of separation less the cost of its two cuts, which is the potential's less what the bare slabs gain in DFT. Band edges are those of the unstrained bulk crystals in HSE06, plus any spin–orbit shift from r²SCAN in VASP, lined up by the atoms' potentials in each slab's middle, and followed to the interface along any field there.", "check_against_measurements": {"summary": "The valence offsets were compared with published measurements on 103 pairs, whatever face was measured, and the conduction offsets on 40, many of them derived from measured gaps. They were 0.91 and 0.93 eV off (root mean square). Half of the valence offsets were within 0.38 eV, but 19 missed by over 1 eV, and the worst by 3.9 eV. Sorted afterwards, those with a face that is said to be made neutral by a partly filled plane, or with a warning of a field, did no better than predicting no change, and those with a gap of over 6 eV were about 1.2 eV off. The work and the dipole are unchecked. About a fifth of the library was added after this comparison: most of its magnets, ordered alloys and semimetals, every crystal of over 24 atoms, and those with Pr, Nd or a noble gas.", "properties": {"valence offset": {"bar": "missed, with a mean error in a change of 0.92 eV, against a bar of 0.35 and 1.76 for predicting no change", "least_change_taken_as_resolved": "0.95 eV"}, "conduction offset": {"bar": "missed, with a mean error in a change of 0.70 eV, against a bar of 0.35 and 1.42 for predicting no change", "least_change_taken_as_resolved": "0.95 eV"}}}, "warnings": ["Nothing tests how far the two crystals would react in time, or whether this interface could be grown. Other faces, endings or oxygen contents can give very different values."], "substrate": {"formula": "ZrSiO4", "space_group": "I4_1/amd", "lattice_lengths_A": [6.605, 6.605, 5.99], "face": "(100)", "cells_in_the_ending": 1, "outer_planes_before_relaxing": "O₂, Zr₂Si₂O₄ at 1.2 Å, O₂ at 2.4 Å", "on_the_relaxed_bare_face": "each element's outermost atom lies at a depth of 0.0 Å for O, 1.1 Å for Si and 1.2 Å for Zr", "hse06_gap_eV": 6.49, "r2scan_rvv10_gap_without_spin_orbit_coupling_eV": 5.27, "spin_orbit_coupling_included": true, "bare_ionisation_energy_eV": 9.0, "bare_electron_affinity_eV": 2.51}, "film": {"formula": "SnSe2", "space_group": "P-3m1", "lattice_lengths_A": [3.835, 3.835, 6.22], "face": "(0001)", "cells_in_the_ending": 1, "outer_planes_before_relaxing": "Se, Sn at 1.6 Å", "on_the_relaxed_bare_face": "each element's outermost atom lies at a depth of 0.0 Å for Se and 1.5 Å for Sn", "note": "The lattice lengths are the unstrained crystal's, and the bare levels the strained film's.", "hse06_gap_eV": 1.27, "r2scan_rvv10_gap_without_spin_orbit_coupling_eV": 0.89, "spin_orbit_coupling_included": true, "bare_ionisation_energy_eV": 6.51, "bare_electron_affinity_eV": 5.24}, "fit": "6 cells of SnSe₂(0001) on 2 of ZrSiO₄(100), with [1-100] along [010], in 79.1 Å² and 216 atoms; the film is strained by +4.1% and −0.5% in the plane and −1.4% along its normal", "values": {"valence_offset_eV": 2.52, "conduction_offset_eV": -2.7, "work_of_separation_J_per_m2": 0.3, "shortest_distance_across_A": 3.08, "interface_dipole_eV": 0.03, "alignment": "straddling (type I), with the lower conduction edge in SnSe₂ and the higher valence edge in SnSe₂"}, "standard_errors": {}, "definitions": {"valence_offset_eV": "The film's valence edge less the substrate's.", "conduction_offset_eV": "The film's conduction edge less the substrate's.", "work_of_separation_J_per_m2": "The energy to part the interface into two relaxed slabs, with the film still strained.", "shortest_distance_across_A": "The shortest distance between an atom of the substrate and one of the film.", "interface_dipole_eV": "How far joining raises the film's levels against the substrate's, from where a common vacuum level puts them."}, "search": ["the learned potential PET-MAD, with D3's dispersion, relaxed 32 placings, and has a work of separation of 0.28 J/m² for this one", "ZrSiO₄ ends, before relaxing and in one cell of its face, in O₂, Zr₂Si₂O₄ at 1.2 Å, O₂ at 2.4 Å", "SnSe₂ ends, before relaxing and in one cell of its face, in Se, Sn at 1.6 Å"], "other_endings": [], "bonding": "shortest distance across 3.08 Å (Se–O, the film's atom first); contacts within 1.17 times their covalent radii and 0.7 Å of both atoms' shortest: none", "structure": {"cell_A": [[0.0, 6.605, 0.0], [-11.979, 0.0, 0.0], [0.0, 0.0, 56.0]], "symbols": "O O Zr Zr Si Si O O O O O O O O Zr Zr Si Si O O O O O O O O Zr Zr Si Si O O O O O O O O Zr Zr Si Si O O O O O O O O Zr Zr Si Si O O O O O O O O Zr Zr Si Si O O O O O O O O Zr Zr Si Si O O O O O O O O Zr Zr Si Si O O O O O O O O Zr Zr Si Si O O O O O O O O Zr Zr Si Si O O O O O O O O Zr Zr Si Si O O O O O O O O Zr Zr Si Si O O O O O O Se Sn Se Se Sn Se Se Sn Se Se Sn Se Se Sn Se Se Sn Se Se Sn Se Se Sn Se Se Sn Se Se Sn Se Se Sn Se Se Sn Se Se Sn Se Se Sn Se Se Sn Se Se Sn Se Se Sn Se Se Sn Se Se Sn Se Se Sn Se Se Sn Se Se Sn Se Se Sn Se Se Sn Se", "substrate_atoms": 144, "positions_from_the_learned_potential_A": [[-1.24, 3.3, 6.63], [-0.26, 6.6, 6.63], [-4.56, 6.6, 7.85], [-2.92, 3.3, 7.85], [-6.02, 3.3, 7.69], [-1.47, 6.6, 7.69], [-4.88, 2.11, 7.68], [-2.6, 1.19, 7.68], [-4.88, 4.49, 7.67], [-2.6, 5.41, 7.67], [-0.49, 6.6, 9.04], [-1.01, 3.3, 9.04], [-4.09, 6.6, 9.89], [-3.4, 3.3, 9.89], [-1.48, 3.3, 11.1], [-6.01, 6.61, 11.1], [-3.0, 6.6, 11.1], [-4.48, 3.3, 11.11], [-1.93, 5.38, 11.11], [-5.55, 4.52, 11.11], [-1.93, 1.22, 11.11], [-5.55, 2.08, 11.11], [-3.42, 3.3, 12.32], [-4.07, 0.0, 12.32], [-1.07, 3.3, 13.19], [-0.42, 0.0, 13.19], [-4.49, 0.0, 14.41], [-2.99, 3.3, 14.41], [-5.99, 3.3, 14.41], [-1.5, 0.0, 14.41], [-4.92, 2.08, 14.41], [-2.57, 1.22, 14.41], [-4.92, 4.52, 14.41], [-2.57, 5.39, 14.41], [-0.42, 0.0, 15.63], [-1.07, 3.3, 15.63], [-4.07, 0.0, 16.49], [-3.42, 3.3, 16.49], [-1.5, 3.3, 17.71], [-5.99, 0.0, 17.71], [-2.99, 0.0, 17.71], [-4.49, 3.3, 17.71], [-1.92, 5.39, 17.71], [-5.57, 4.52, 17.71], [-1.92, 1.22, 17.71], [-5.57, 2.08, 17.71], [-3.42, 3.3, 18.93], [-4.07, 0.0, 18.93], [-1.07, 3.3, 19.8], [-0.42, 0.0, 19.8], [-4.47, 0.0, 21.01], [-3.01, 3.3, 21.01], [-6.0, 3.3, 21.01], [-1.49, 6.6, 21.01], [-4.93, 2.08, 21.01], [-2.56, 1.22, 21.01], [-4.93, 4.52, 21.01], [-2.56, 5.38, 21.01], [-0.4, 6.61, 22.23], [-1.09, 3.3, 22.23], [-4.01, 6.6, 23.07], [-3.47, 3.3, 23.07], [-1.55, 3.29, 24.27], [-5.93, 6.59, 24.27], [-3.02, 6.59, 24.4], [-4.46, 3.29, 24.41], [-1.89, 5.4, 24.43], [-5.59, 4.48, 24.41], [-1.89, 1.18, 24.41], [-5.59, 2.1, 24.43], [-3.26, 3.26, 25.48], [-4.22, 6.56, 25.48], [-7.23, 3.3, 6.63], [-6.25, 6.6, 6.63], [-10.55, 6.6, 7.85], [-8.91, 3.3, 7.85], [-0.03, 3.3, 7.69], [-7.46, 6.6, 7.69], [-10.87, 2.11, 7.68], [-8.59, 1.19, 7.68], [-10.87, 4.49, 7.67], [-8.59, 5.41, 7.67], [-6.48, 6.6, 9.04], [-7.0, 3.3, 9.04], [-10.08, 6.6, 9.89], [-9.39, 3.3, 9.89], [-7.47, 3.3, 11.1], [-0.02, 6.61, 11.1], [-8.99, 6.6, 11.1], [-10.47, 3.3, 11.11], [-7.92, 5.38, 11.11], [-11.54, 4.52, 11.11], [-7.92, 1.22, 11.11], [-11.54, 2.08, 11.11], [-9.41, 3.3, 12.32], [-10.06, 0.0, 12.32], [-7.06, 3.3, 13.19], [-6.41, 0.0, 13.19], [-10.48, 0.0, 14.41], [-8.98, 3.3, 14.41], [0.0, 3.3, 14.41], [-7.49, 0.0, 14.41], [-10.91, 2.08, 14.41], [-8.56, 1.22, 14.41], [-10.91, 4.52, 14.41], [-8.56, 5.39, 14.41], [-6.41, 0.0, 15.63], [-7.06, 3.3, 15.63], [-10.06, 0.0, 16.49], [-9.41, 3.3, 16.49], [-7.49, 3.3, 17.71], [0.0, 0.0, 17.71], [-8.98, 0.0, 17.71], [-10.48, 3.3, 17.71], [-7.91, 5.39, 17.71], [-11.56, 4.52, 17.71], [-7.91, 1.22, 17.71], [-11.56, 2.08, 17.71], [-9.41, 3.3, 18.93], [-10.06, 0.0, 18.93], [-7.06, 3.3, 19.8], [-6.41, 0.0, 19.8], [-10.46, 0.0, 21.01], [-9.0, 3.3, 21.01], [-0.01, 3.3, 21.01], [-7.48, 6.6, 21.01], [-10.92, 2.08, 21.01], [-8.55, 1.22, 21.01], [-10.92, 4.52, 21.01], [-8.55, 5.39, 21.01], [-6.39, 6.6, 22.23], [-7.08, 3.3, 22.23], [-10.0, 6.61, 23.08], [-9.46, 3.31, 23.08], [-7.54, 3.31, 24.27], [-11.92, 0.0, 24.27], [-9.02, 0.01, 24.41], [-10.45, 3.31, 24.41], [-7.88, 5.42, 24.42], [-11.58, 4.5, 24.43], [-7.88, 1.2, 24.43], [-11.58, 2.12, 24.42], [-9.25, 3.33, 25.48], [-10.21, 0.03, 25.48], [-0.72, 3.9, 49.37], [-10.7, 2.79, 47.83], [-10.71, 4.99, 46.28], [-0.73, 3.88, 43.29], [-10.71, 2.78, 41.74], [-10.71, 4.97, 40.18], [-0.73, 3.88, 37.16], [-10.71, 2.78, 35.6], [-10.71, 4.97, 34.05], [-0.74, 3.85, 31.1], [-10.72, 2.77, 29.52], [-10.74, 4.94, 28.01], [-4.72, 3.9, 49.37], [-2.72, 2.79, 47.83], [-2.72, 4.99, 46.28], [-4.72, 3.88, 43.29], [-2.72, 2.78, 41.74], [-2.72, 4.97, 40.18], [-4.72, 3.88, 37.16], [-2.72, 2.78, 35.6], [-2.72, 4.97, 34.05], [-4.72, 3.9, 31.07], [-2.73, 2.79, 29.52], [-2.7, 5.0, 28.01], [-2.72, 0.6, 49.37], [-0.72, 6.09, 47.83], [-0.72, 1.68, 46.28], [-2.72, 0.58, 43.29], [-0.73, 6.08, 41.74], [-0.73, 1.67, 40.18], [-2.72, 0.58, 37.16], [-0.73, 6.08, 35.6], [-0.73, 1.67, 34.05], [-2.72, 0.6, 31.07], [-0.73, 6.05, 29.55], [-0.74, 1.66, 27.96], [-8.71, 3.9, 49.37], [-6.71, 2.79, 47.83], [-6.71, 4.99, 46.28], [-8.71, 3.88, 43.29], [-6.72, 2.78, 41.74], [-6.72, 4.97, 40.18], [-8.71, 3.88, 37.16], [-6.72, 2.78, 35.6], [-6.72, 4.97, 34.05], [-8.71, 3.89, 31.07], [-6.72, 2.75, 29.55], [-6.72, 4.97, 27.96], [-6.71, 0.6, 49.37], [-4.71, 6.09, 47.83], [-4.72, 1.68, 46.28], [-6.72, 0.58, 43.29], [-4.72, 6.08, 41.74], [-4.72, 1.67, 40.18], [-6.72, 0.58, 37.16], [-4.72, 6.08, 35.6], [-4.72, 1.67, 34.05], [-6.71, 0.55, 31.1], [-4.72, 6.09, 29.52], [-4.75, 1.69, 28.01], [-10.71, 0.6, 49.37], [-8.71, 6.09, 47.83], [-8.71, 1.68, 46.28], [-10.71, 0.58, 43.29], [-8.71, 6.08, 41.74], [-8.71, 1.67, 40.18], [-10.71, 0.58, 37.16], [-8.71, 6.08, 35.6], [-8.71, 1.67, 34.05], [-10.72, 0.58, 31.07], [-8.71, 6.07, 29.52], [-8.69, 1.64, 28.01]], "relaxed_positions_A": [[-1.24, 3.3, 6.63], [-0.26, 6.6, 6.63], [-4.56, 6.6, 7.85], [-2.92, 3.3, 7.85], [-6.02, 3.3, 7.69], [-1.47, 6.6, 7.69], [-4.88, 2.11, 7.68], [-2.6, 1.19, 7.68], [-4.88, 4.49, 7.67], [-2.6, 5.41, 7.67], [-0.49, 6.6, 9.04], [-1.01, 3.3, 9.04], [-4.09, 6.6, 9.89], [-3.4, 3.3, 9.89], [-1.48, 3.3, 11.1], [-6.01, 6.61, 11.1], [-3.0, 6.6, 11.1], [-4.48, 3.3, 11.11], [-1.93, 5.38, 11.11], [-5.55, 4.52, 11.11], [-1.93, 1.22, 11.11], [-5.55, 2.08, 11.11], [-3.42, 3.3, 12.32], [-4.07, 0.0, 12.32], [-1.07, 3.3, 13.19], [-0.42, 0.0, 13.19], [-4.49, 0.0, 14.41], [-2.99, 3.3, 14.41], [-5.99, 3.3, 14.41], [-1.5, 0.0, 14.41], [-4.92, 2.08, 14.41], [-2.57, 1.22, 14.41], [-4.92, 4.52, 14.41], [-2.57, 5.39, 14.41], [-0.42, 0.0, 15.63], [-1.07, 3.3, 15.63], [-4.07, 0.0, 16.49], [-3.42, 3.3, 16.49], [-1.5, 3.3, 17.71], [-5.99, 0.0, 17.71], [-2.99, 0.0, 17.71], [-4.49, 3.3, 17.71], [-1.92, 5.39, 17.71], [-5.57, 4.52, 17.71], [-1.92, 1.22, 17.71], [-5.57, 2.08, 17.71], [-3.42, 3.3, 18.93], [-4.07, 0.0, 18.93], [-1.07, 3.3, 19.8], [-0.42, 0.0, 19.8], [-4.47, -0.0, 21.01], [-3.01, 3.3, 21.01], [-6.0, 3.3, 21.01], [-1.49, 6.61, 21.01], [-4.93, 2.08, 21.01], [-2.56, 1.22, 21.01], [-4.93, 4.52, 21.01], [-2.56, 5.38, 21.01], [-0.4, 6.6, 22.23], [-1.1, 3.3, 22.23], [-4.01, 6.6, 23.08], [-3.48, 3.3, 23.08], [-1.56, 3.29, 24.27], [-5.93, 6.6, 24.27], [-3.02, 6.59, 24.41], [-4.46, 3.29, 24.41], [-1.89, 5.41, 24.43], [-5.6, 4.48, 24.41], [-1.89, 1.18, 24.41], [-5.6, 2.1, 24.43], [-3.26, 3.27, 25.48], [-4.23, 6.57, 25.48], [-7.23, 3.3, 6.63], [-6.25, 6.6, 6.63], [-10.55, 6.6, 7.85], [-8.91, 3.3, 7.85], [-0.03, 3.3, 7.69], [-7.46, 6.6, 7.69], [-10.87, 2.11, 7.68], [-8.59, 1.19, 7.68], [-10.87, 4.49, 7.67], [-8.59, 5.41, 7.67], [-6.48, 6.6, 9.04], [-7.0, 3.3, 9.04], [-10.08, 6.6, 9.89], [-9.39, 3.3, 9.89], [-7.47, 3.3, 11.1], [-0.02, 6.61, 11.1], [-8.99, 6.6, 11.1], [-10.47, 3.3, 11.11], [-7.92, 5.38, 11.11], [-11.54, 4.52, 11.11], [-7.92, 1.22, 11.11], [-11.54, 2.08, 11.11], [-9.41, 3.3, 12.32], [-10.06, 0.0, 12.32], [-7.06, 3.3, 13.19], [-6.41, 0.0, 13.19], [-10.48, 0.0, 14.41], [-8.98, 3.3, 14.41], [0.0, 3.3, 14.41], [-7.49, 0.0, 14.41], [-10.91, 2.08, 14.41], [-8.56, 1.22, 14.41], [-10.91, 4.52, 14.41], [-8.56, 5.39, 14.41], [-6.41, 0.0, 15.63], [-7.06, 3.3, 15.63], [-10.06, 0.0, 16.49], [-9.41, 3.3, 16.49], [-7.49, 3.3, 17.71], [0.0, 0.0, 17.71], [-8.98, 0.0, 17.71], [-10.48, 3.3, 17.71], [-7.91, 5.39, 17.71], [-11.56, 4.52, 17.71], [-7.91, 1.22, 17.71], [-11.56, 2.08, 17.71], [-9.41, 3.3, 18.93], [-10.06, 0.0, 18.93], [-7.06, 3.3, 19.8], [-6.41, 0.0, 19.8], [-10.46, -0.0, 21.01], [-9.0, 3.3, 21.01], [-0.01, 3.3, 21.01], [-7.48, 6.61, 21.01], [-10.92, 2.08, 21.01], [-8.55, 1.22, 21.01], [-10.92, 4.52, 21.01], [-8.55, 5.38, 21.01], [-6.39, 6.61, 22.23], [-7.09, 3.3, 22.23], [-10.0, 6.61, 23.08], [-9.47, 3.31, 23.08], [-7.54, 3.31, 24.27], [-11.92, 0.01, 24.27], [-9.01, 0.01, 24.41], [-10.45, 3.31, 24.41], [-7.88, 5.42, 24.42], [-11.59, 4.5, 24.43], [-7.88, 1.2, 24.43], [-11.59, 2.12, 24.42], [-9.25, 3.33, 25.48], [-10.22, 0.03, 25.48], [-0.73, 3.91, 49.39], [-10.71, 2.8, 47.84], [-10.71, 4.99, 46.29], [-0.73, 3.89, 43.31], [-10.72, 2.78, 41.75], [-10.72, 4.98, 40.2], [-0.73, 3.89, 37.18], [-10.72, 2.78, 35.62], [-10.72, 4.98, 34.07], [-0.74, 3.83, 31.1], [-10.72, 2.77, 29.52], [-10.75, 4.95, 28.0], [-4.72, 3.91, 49.39], [-2.72, 2.8, 47.84], [-2.72, 4.99, 46.29], [-4.73, 3.89, 43.31], [-2.73, 2.78, 41.75], [-2.73, 4.98, 40.2], [-4.73, 3.89, 37.18], [-2.73, 2.78, 35.62], [-2.73, 4.98, 34.07], [-4.72, 3.9, 31.07], [-2.73, 2.79, 29.51], [-2.69, 5.01, 27.99], [-2.72, 0.6, 49.39], [-0.73, 6.1, 47.84], [-0.73, 1.69, 46.29], [-2.73, 0.59, 43.31], [-0.73, 6.09, 41.75], [-0.73, 1.68, 40.2], [-2.73, 0.59, 37.18], [-0.73, 6.09, 35.62], [-0.73, 1.68, 34.07], [-2.74, 0.6, 31.07], [-0.74, 6.05, 29.56], [-0.74, 1.66, 27.95], [-8.71, 3.91, 49.39], [-6.72, 2.8, 47.84], [-6.72, 4.99, 46.29], [-8.72, 3.89, 43.31], [-6.72, 2.78, 41.75], [-6.72, 4.98, 40.2], [-8.72, 3.89, 37.18], [-6.72, 2.78, 35.62], [-6.72, 4.98, 34.07], [-8.71, 3.88, 31.08], [-6.72, 2.75, 29.56], [-6.72, 4.96, 27.95], [-6.72, 0.6, 49.39], [-4.72, 6.1, 47.84], [-4.72, 1.69, 46.29], [-6.72, 0.59, 43.31], [-4.73, 6.09, 41.75], [-4.73, 1.68, 40.2], [-6.72, 0.59, 37.18], [-4.73, 6.09, 35.62], [-4.73, 1.68, 34.07], [-6.71, 0.53, 31.1], [-4.72, 6.09, 29.51], [-4.76, 1.71, 27.99], [-10.71, 0.6, 49.39], [-8.71, 6.1, 47.84], [-8.71, 1.69, 46.29], [-10.72, 0.59, 43.31], [-8.72, 6.09, 41.75], [-8.72, 1.68, 40.2], [-10.72, 0.59, 37.18], [-8.72, 6.09, 35.62], [-8.72, 1.68, 34.07], [-10.72, 0.58, 31.07], [-8.71, 6.07, 29.52], [-8.68, 1.64, 28.0]], "largest_force_eV_per_A": 0.027}, "run_times": ["structure search with the learned potential PET-MAD and D3 (216 atoms): 514 s on 16 vCPUs (Intel Xeon).", "r²SCAN+rVV10 potentials and edges of a bulk crystal in our DFT code, 2 runs (3 to 12 atoms): 5 s each on 16 vCPUs (AMD EPYC, Intel Xeon).", "HSE06 band edges of a bulk crystal in our DFT code, 2 runs (3 to 12 atoms): 6 to 9 s each on 16 vCPUs (AMD EPYC).", "r²SCAN+rVV10 relaxation of a slab in our DFT code, 3 runs (72 to 216 atoms): 108 to 849 s each on 16 vCPUs (AMD EPYC).", "r²SCAN+rVV10 single point of a slab in our DFT code, 3 runs (72 to 216 atoms): 47 to 300 s each on 16 vCPUs (AMD EPYC)."]}